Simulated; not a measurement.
{"material": "Fd-3m MgAl₂O₄(111) on P6₃/mmc WS₂(0001)", "family": "junctions of semiconductors and insulators", "design": {"substrate": "WS2", "film": "MgAl2O4", "fit": 1}, "method": "One abrupt interface between two stoichiometric slabs in vacuum, at 0 K, with the film strained to the substrate. Indices are on the axes of each space group's standard setting. Each crystal was relaxed beforehand in r²SCAN+rVV10 in VASP. The learned potential PET-MAD ranked its faces and endings, and with D3 chose the arrangement, and but for magnetic metals and some other magnets set the film's thinning and inner displacements and each slab's far face, which DFT holds as they are. r²SCAN+rVV10 in our DFT code (PAW, 480 eV, dipole correction) relaxed up to 6 Å on each side of the interface, and the same atoms of each slab alone, for up to three pairs of endings. The values are those of the pair with the highest work of separation less the cost of its two cuts, which is the potential's less what the bare slabs gain in DFT. Band edges are those of the unstrained bulk crystals in HSE06, plus any spin–orbit shift from r²SCAN in VASP, lined up by the atoms' potentials in each slab's middle, and followed to the interface along any field there.", "check_against_measurements": {"summary": "The valence offsets were compared with published measurements on 103 pairs, whatever face was measured, and the conduction offsets on 40, many of them derived from measured gaps. They were 0.91 and 0.93 eV off (root mean square). Half of the valence offsets were within 0.38 eV, but 19 missed by over 1 eV, and the worst by 3.9 eV. Sorted afterwards, those with a face that is said to be made neutral by a partly filled plane, or with a warning of a field, did no better than predicting no change, and those with a gap of over 6 eV were about 1.2 eV off. The work and the dipole are unchecked. About a fifth of the library was added after this comparison: most of its magnets, ordered alloys and semimetals, every crystal of over 24 atoms, and those with Pr, Nd or a noble gas.", "properties": {"valence offset": {"bar": "missed, with a mean error in a change of 0.92 eV, against a bar of 0.35 and 1.76 for predicting no change", "least_change_taken_as_resolved": "0.95 eV"}, "conduction offset": {"bar": "missed, with a mean error in a change of 0.70 eV, against a bar of 0.35 and 1.42 for predicting no change", "least_change_taken_as_resolved": "0.95 eV"}}}, "known_limit": "Our DFT code often warns that a k-mesh, which is shifted off Γ, lacks the crystal's symmetry. For 107 bulk crystals with that warning, the HSE06 gaps were within 0.1 eV of VASP's. Its effect on the slabs is untested.", "warnings": ["Nothing tests how far the two crystals would react in time, or whether this interface could be grown. Other faces, endings or oxygen contents can give very different values."], "caution": "Some of these results are doubtful; see the notes after them.", "substrate": {"formula": "WS2", "space_group": "P6_3/mmc", "lattice_lengths_A": [3.167, 3.167, 12.419], "face": "(0001)", "cells_in_the_ending": 1, "outer_planes_before_relaxing": "S, W at 1.6 Å", "on_the_relaxed_bare_face": "each element's outermost atom lies at a depth of 0.0 Å for S and 1.6 Å for W", "hse06_gap_eV": 1.5, "r2scan_rvv10_gap_without_spin_orbit_coupling_eV": 1.11, "spin_orbit_coupling_included": true, "bare_ionisation_energy_eV": 5.45, "bare_electron_affinity_eV": 3.95}, "film": {"formula": "MgAl2O4", "space_group": "Fd-3m", "lattice_lengths_A": [8.062, 8.062, 8.062], "face": "(111)", "cells_in_the_ending": 2, "outer_planes_before_relaxing": "Al, Mg₂ at 0.6 Å, O₈ at 1.3 Å, Al₆ at 2.3 Å", "on_the_relaxed_bare_face": "each element's outermost atom lies at a depth of 0.0 Å for Al, 0.3 Å for Mg and 0.8 Å for O", "note": "The lattice lengths are the unstrained crystal's, and the bare levels the strained film's.", "hse06_gap_eV": 7.27, "r2scan_rvv10_gap_without_spin_orbit_coupling_eV": 6.22, "spin_orbit_coupling_included": false, "bare_ionisation_energy_eV": 5.17, "bare_electron_affinity_eV": -2.1}, "fit": "2 cells of MgAl₂O₄(111) on 6 of WS₂(0001), with [1-10] along [1-100], in 52.1 Å² and 184 atoms; the film is strained by −3.8% and −3.8% in the plane and +1.8% along its normal", "values": {"valence_offset_eV": -0.38, "conduction_offset_eV": 5.38, "work_of_separation_J_per_m2": 0.83, "shortest_distance_across_A": 2.33, "interface_dipole_eV": -0.67, "alignment": "straddling (type I), with the lower conduction edge in WS₂ and the higher valence edge in WS₂"}, "standard_errors": {"valence_offset_eV": 0.06, "conduction_offset_eV": 0.06, "interface_dipole_eV": 0.06}, "definitions": {"valence_offset_eV": "The film's valence edge less the substrate's.", "conduction_offset_eV": "The film's conduction edge less the substrate's.", "work_of_separation_J_per_m2": "The energy to part the interface into two relaxed slabs, with the film still strained.", "shortest_distance_across_A": "The shortest distance between an atom of the substrate and one of the film.", "interface_dipole_eV": "How far joining raises the film's levels against the substrate's, from where a common vacuum level puts them.", "standard_errors": "Rough allowances for tied endings, a field in a slab, charge in r²SCAN's bands or a semimetal's gap on the k-mesh. They aren't statistical, and leave out the method's own error."}, "search": ["the learned potential PET-MAD, with D3's dispersion, relaxed 32 placings, and has a work of separation of 1.27 J/m² for this one", "WS₂ ends, before relaxing and in one cell of its face, in S, W at 1.6 Å", "MgAl₂O₄(111) is made neutral by a partly filled outer plane, and ends, before relaxing and in 2 cells of its face, in Al, Mg₂ at 0.6 Å, O₈ at 1.3 Å, Al₆ at 2.3 Å"], "other_endings": [], "bonding": "shortest distance across 2.33 Å (Al–S, the film's atom first); contacts within 1.17 times their covalent radii and 0.7 Å of both atoms' shortest: Al–S 1.9 per nm² at 2.33 Å, Mg–S 3.8 per nm² at 2.58–2.60 Å", "structure": {"cell_A": [[0.0, 5.486, 0.0], [-9.502, 0.0, 0.0], [0.0, 0.0, 56.0]], "symbols": "S W S S W S S W S S W S S W S S W S S W S S W S S W S S W S S W S S W S S W S S W S S W S S W S S W S S W S S W S S W S S W S S W S S W S S W S Al Mg Mg O O O O O O O O Al Al Al Al Al Al O O O O O O O O Mg Mg Al Al Mg Mg O O O O O O O O Al Al Al Al Al Al O O O O O O O O Mg Mg Al Al Mg Mg O O O O O O O O Al Al Al Al Al Al O O O O O O O O Mg Mg Al Al Mg Mg O O O O O O O O Al Al Al Al Al Al O O O O O O O O Mg Mg Al", "substrate_atoms": 72, "positions_from_the_learned_potential_A": [[-4.75, 0.91, 6.8], [-6.34, 1.83, 8.36], [-4.75, 0.91, 9.93], [-6.33, 1.83, 12.98], [-4.75, 0.91, 14.54], [-6.33, 1.83, 16.1], [-4.75, 0.91, 19.19], [-6.33, 1.83, 20.75], [-4.75, 0.91, 22.31], [-4.75, 2.74, 25.31], [-3.18, 1.85, 26.88], [-4.76, 2.74, 28.46], [-6.33, 3.66, 6.8], [-7.92, 4.57, 8.36], [-6.33, 3.66, 9.93], [-7.92, 4.57, 12.98], [-6.33, 3.66, 14.54], [-7.92, 4.57, 16.1], [-6.33, 3.66, 19.19], [-7.92, 4.57, 20.75], [-6.33, 3.66, 22.31], [-6.33, 5.48, 25.32], [-4.76, 4.55, 26.88], [-6.35, 5.48, 28.41], [-1.58, 0.91, 6.8], [-3.17, 1.83, 8.36], [-1.58, 0.91, 9.93], [-3.17, 1.83, 12.98], [-1.58, 0.91, 14.54], [-3.17, 1.83, 16.1], [-1.58, 0.91, 19.19], [-3.17, 1.83, 20.75], [-1.58, 0.91, 22.31], [-1.58, 2.74, 25.32], [-9.48, 1.81, 26.88], [-1.56, 2.74, 28.42], [-3.17, 3.66, 6.8], [-4.75, 4.57, 8.36], [-3.17, 3.66, 9.93], [-4.75, 4.57, 12.98], [-3.17, 3.66, 14.54], [-4.75, 4.57, 16.1], [-3.17, 3.66, 19.19], [-4.75, 4.57, 20.75], [-3.17, 3.66, 22.31], [-3.16, 0.0, 25.33], [-1.55, 4.57, 26.88], [-3.17, 5.49, 28.4], [-7.92, 0.91, 6.8], [-0.0, 1.83, 8.36], [-7.92, 0.91, 9.93], [-0.0, 1.83, 12.98], [-7.92, 0.91, 14.54], [-0.0, 1.83, 16.1], [-7.92, 0.91, 19.19], [-0.0, 1.83, 20.75], [-7.92, 0.91, 22.31], [-7.92, 2.74, 25.31], [-6.33, 1.84, 26.88], [-7.92, 2.74, 28.46], [-9.5, 3.66, 6.8], [-1.58, 4.57, 8.36], [-9.5, 3.66, 9.93], [-1.58, 4.57, 12.98], [-0.0, 3.66, 14.54], [-1.58, 4.57, 16.1], [-0.0, 3.66, 19.19], [-1.58, 4.57, 20.75], [-0.0, 3.66, 22.31], [-9.5, 5.48, 25.31], [-7.93, 4.55, 26.88], [-9.48, 5.48, 28.46], [-4.76, 2.73, 49.2], [-1.46, 2.73, 48.85], [-6.49, 5.48, 48.82], [-0.78, 4.18, 48.07], [-3.28, 2.73, 48.34], [-0.78, 1.28, 48.07], [-5.48, 1.46, 48.31], [-8.04, 5.47, 48.01], [-5.48, 4.01, 48.33], [-7.92, 2.73, 48.04], [-3.21, 5.48, 48.03], [-3.92, 4.16, 47.05], [-6.45, 2.73, 47.02], [-3.92, 1.31, 47.05], [-8.77, 1.36, 47.12], [-1.57, 5.47, 47.15], [-8.77, 4.11, 47.12], [-4.76, 2.74, 46.22], [-0.04, 5.47, 46.05], [-2.51, 1.24, 45.88], [-9.32, 2.73, 45.89], [-2.51, 4.23, 45.89], [-7.19, 3.96, 45.89], [-4.65, 5.48, 45.93], [-7.19, 1.51, 45.89], [-1.56, 2.73, 45.23], [-6.39, 5.48, 45.19], [-7.94, 2.73, 44.69], [-3.17, 5.48, 44.68], [-4.77, 2.73, 44.24], [-0.02, 5.48, 44.18], [-3.9, 4.24, 43.43], [-6.51, 2.73, 43.43], [-3.9, 1.23, 43.43], [-8.65, 1.49, 43.43], [-1.76, 5.48, 43.43], [-8.65, 3.97, 43.43], [-1.6, 2.73, 43.28], [-6.35, 5.48, 43.28], [-7.14, 4.1, 42.3], [-0.02, 2.73, 42.31], [-7.14, 1.36, 42.3], [-2.39, 1.36, 42.3], [-4.77, 5.47, 42.31], [-2.39, 4.1, 42.3], [-7.94, 2.73, 41.33], [-3.18, 5.48, 41.33], [-5.64, 1.23, 41.18], [-3.03, 2.73, 41.18], [-5.64, 4.24, 41.18], [-0.89, 3.97, 41.18], [-7.78, 5.48, 41.18], [-0.88, 1.49, 41.18], [-4.77, 2.73, 40.46], [-0.02, 5.48, 40.46], [-1.6, 2.73, 39.93], [-6.35, 5.48, 39.93], [-7.93, 2.73, 39.41], [-3.18, 5.48, 39.41], [-7.06, 4.24, 38.69], [-0.17, 2.73, 38.69], [-7.06, 1.23, 38.69], [-2.31, 1.49, 38.69], [-4.92, 5.48, 38.69], [-2.31, 3.97, 38.69], [-4.77, 2.73, 38.54], [-0.02, 5.48, 38.54], [-0.81, 4.1, 37.56], [-3.18, 2.73, 37.57], [-0.81, 1.36, 37.56], [-5.56, 1.36, 37.56], [-7.93, 5.47, 37.57], [-5.56, 4.1, 37.56], [-1.6, 2.73, 36.59], [-6.35, 5.48, 36.59], [-8.8, 1.23, 36.44], [-6.19, 2.73, 36.44], [-8.8, 4.24, 36.44], [-4.05, 3.97, 36.44], [-1.44, 5.48, 36.44], [-4.05, 1.49, 36.44], [-7.93, 2.73, 35.67], [-3.18, 5.47, 35.64], [-4.78, 2.73, 35.19], [-0.01, 5.47, 35.17], [-1.56, 2.73, 34.67], [-6.39, 5.47, 34.63], [-0.76, 4.24, 33.98], [-3.31, 2.73, 33.96], [-0.76, 1.21, 33.98], [-5.45, 1.48, 33.98], [-8.13, 5.47, 33.97], [-5.45, 3.98, 33.98], [-7.92, 2.73, 33.8], [-3.18, 5.47, 33.68], [-4.03, 4.05, 32.83], [-6.38, 2.73, 32.72], [-4.02, 1.41, 32.83], [-8.7, 1.36, 32.74], [-1.51, 5.47, 32.85], [-8.7, 4.09, 32.73], [-4.74, 2.73, 31.85], [-0.04, 5.47, 31.83], [-2.47, 1.26, 31.59], [-9.42, 2.73, 31.83], [-2.47, 4.2, 31.59], [-7.17, 4.02, 31.78], [-4.67, 5.47, 31.59], [-7.17, 1.43, 31.79], [-1.48, 2.73, 31.0], [-6.47, 5.47, 30.98], [-3.2, 5.47, 30.72]], "relaxed_positions_A": [[-4.75, 0.91, 6.8], [-6.34, 1.83, 8.36], [-4.75, 0.91, 9.93], [-6.33, 1.83, 12.98], [-4.75, 0.91, 14.54], [-6.33, 1.83, 16.1], [-4.75, 0.91, 19.19], [-6.33, 1.83, 20.75], [-4.75, 0.91, 22.31], [-4.77, 2.73, 25.36], [-3.2, 1.87, 26.95], [-4.77, 2.73, 28.56], [-6.33, 3.66, 6.8], [-7.92, 4.57, 8.36], [-6.33, 3.66, 9.93], [-7.92, 4.57, 12.98], [-6.33, 3.66, 14.54], [-7.92, 4.57, 16.1], [-6.33, 3.66, 19.19], [-7.92, 4.57, 20.75], [-6.33, 3.66, 22.31], [-6.35, 5.48, 25.41], [-4.77, 4.52, 26.95], [-6.34, 5.48, 28.49], [-1.58, 0.91, 6.8], [-3.17, 1.83, 8.36], [-1.58, 0.91, 9.93], [-3.17, 1.83, 12.98], [-1.58, 0.91, 14.54], [-3.17, 1.83, 16.1], [-1.58, 0.91, 19.19], [-3.17, 1.83, 20.75], [-1.58, 0.91, 22.31], [-1.57, 2.74, 25.4], [-9.48, 1.8, 26.97], [-1.57, 2.73, 28.5], [-3.17, 3.66, 6.8], [-4.75, 4.57, 8.36], [-3.17, 3.66, 9.93], [-4.75, 4.57, 12.98], [-3.17, 3.66, 14.54], [-4.75, 4.57, 16.1], [-3.17, 3.66, 19.19], [-4.75, 4.57, 20.75], [-3.17, 3.66, 22.31], [-3.17, -0.0, 25.41], [-1.55, 4.57, 26.95], [-3.17, 5.49, 28.47], [-7.92, 0.91, 6.8], [-0.0, 1.83, 8.36], [-7.92, 0.91, 9.93], [0.0, 1.83, 12.98], [-7.92, 0.91, 14.54], [0.0, 1.83, 16.1], [-7.92, 0.91, 19.19], [0.0, 1.83, 20.75], [-7.92, 0.91, 22.31], [-7.92, 2.73, 25.4], [-6.33, 1.85, 26.96], [-7.92, 2.73, 28.56], [-9.5, 3.66, 6.8], [-1.58, 4.57, 8.36], [-9.5, 3.66, 9.93], [-1.58, 4.57, 12.98], [0.0, 3.66, 14.54], [-1.58, 4.57, 16.1], [0.0, 3.66, 19.19], [-1.58, 4.57, 20.75], [0.0, 3.66, 22.31], [-9.49, 5.48, 25.38], [-7.95, 4.55, 26.97], [-9.49, 5.48, 28.56], [-4.75, 2.73, 49.25], [-1.46, 2.73, 48.9], [-6.49, 5.48, 48.87], [-0.78, 4.18, 48.12], [-3.28, 2.73, 48.39], [-0.78, 1.28, 48.12], [-5.48, 1.46, 48.37], [-8.04, 5.47, 48.07], [-5.48, 4.01, 48.38], [-7.91, 2.73, 48.09], [-3.2, 5.48, 48.09], [-3.92, 4.16, 47.1], [-6.45, 2.73, 47.08], [-3.92, 1.31, 47.1], [-8.76, 1.36, 47.17], [-1.56, 5.47, 47.2], [-8.76, 4.11, 47.17], [-4.76, 2.74, 46.28], [-0.04, 5.47, 46.1], [-2.51, 1.24, 45.94], [-9.32, 2.73, 45.94], [-2.51, 4.23, 45.94], [-7.18, 3.96, 45.94], [-4.65, 5.48, 45.99], [-7.18, 1.51, 45.94], [-1.56, 2.73, 45.28], [-6.39, 5.47, 45.24], [-7.94, 2.73, 44.74], [-3.17, 5.48, 44.73], [-4.77, 2.73, 44.29], [-0.01, 5.48, 44.23], [-3.89, 4.24, 43.49], [-6.5, 2.73, 43.48], [-3.89, 1.23, 43.48], [-8.64, 1.49, 43.49], [-1.75, 5.48, 43.48], [-8.65, 3.97, 43.48], [-1.6, 2.73, 43.34], [-6.35, 5.48, 43.34], [-7.14, 4.1, 42.36], [-0.01, 2.73, 42.36], [-7.14, 1.36, 42.36], [-2.39, 1.36, 42.36], [-4.76, 5.47, 42.36], [-2.39, 4.1, 42.36], [-7.93, 2.73, 41.38], [-3.18, 5.48, 41.38], [-5.63, 1.23, 41.23], [-3.02, 2.73, 41.23], [-5.63, 4.24, 41.23], [-0.88, 3.97, 41.23], [-7.78, 5.48, 41.23], [-0.88, 1.49, 41.23], [-4.76, 2.73, 40.51], [-0.01, 5.48, 40.51], [-1.6, 2.73, 39.99], [-6.35, 5.48, 39.99], [-7.93, 2.73, 39.46], [-3.18, 5.48, 39.46], [-7.06, 4.24, 38.75], [-0.17, 2.73, 38.74], [-7.06, 1.23, 38.74], [-2.31, 1.49, 38.75], [-4.92, 5.48, 38.74], [-2.31, 3.97, 38.74], [-4.76, 2.73, 38.6], [-0.01, 5.48, 38.6], [-0.81, 4.1, 37.62], [-3.18, 2.73, 37.62], [-0.8, 1.36, 37.62], [-5.56, 1.36, 37.62], [-7.93, 5.47, 37.62], [-5.55, 4.1, 37.62], [-1.6, 2.73, 36.64], [-6.35, 5.48, 36.64], [-8.8, 1.23, 36.49], [-6.19, 2.73, 36.49], [-8.8, 4.24, 36.49], [-4.05, 3.97, 36.49], [-1.44, 5.48, 36.49], [-4.05, 1.49, 36.49], [-7.93, 2.73, 35.76], [-3.18, 5.47, 35.73], [-4.78, 2.73, 35.27], [-0.0, 5.48, 35.24], [-1.56, 2.73, 34.74], [-6.38, 5.47, 34.72], [-0.75, 4.24, 34.01], [-3.3, 2.73, 34.0], [-0.75, 1.22, 34.01], [-5.46, 1.49, 34.02], [-8.11, 5.47, 34.0], [-5.46, 3.98, 34.02], [-7.92, 2.73, 33.86], [-3.18, 5.47, 33.73], [-4.02, 4.05, 32.89], [-6.37, 2.73, 32.81], [-4.02, 1.42, 32.9], [-8.7, 1.37, 32.8], [-1.51, 5.48, 32.9], [-8.7, 4.1, 32.8], [-4.74, 2.73, 31.89], [-0.04, 5.48, 31.86], [-2.47, 1.27, 31.65], [-9.38, 2.73, 31.84], [-2.47, 4.2, 31.64], [-7.18, 4.01, 31.82], [-4.67, 5.48, 31.64], [-7.17, 1.46, 31.82], [-1.48, 2.73, 31.09], [-6.46, 5.47, 31.06], [-3.2, 5.48, 30.8]], "largest_force_eV_per_A": 0.023}, "notes_on_the_results": {"warnings": ["The slab of MgAl₂O₄ carries a field, by which its levels are put 0.37 eV lower at the interface than in its middle. The values are less sure for that.", "Alone, the slab of MgAl₂O₄ has states deep in its gap, as a face that isn't fully reconstructed does. Its bare levels, the dipole and the work may therefore be far from a real surface's, and so may the line-up where the crystals hardly bond.", "The joined cell has next to no gap in r²SCAN, so the offsets depend on how the states there are filled.", "The joined cell has rearranged, moving an atom of W in WS₂ by 1.9 Å, and another search could end elsewhere.", "Alone, the slab of WS₂ has rearranged, moving an atom of S by 1.8 Å, much as in the joined cell. Its bare levels are that slab's, and the work is measured against it."]}, "run_times": ["structure search with the learned potential PET-MAD and D3 (184 atoms): 380 s on 16 vCPUs (AMD EPYC).", "r²SCAN+rVV10 potentials and edges of a bulk crystal in our DFT code, 2 runs (6 to 14 atoms): 4 to 7 s each on 16 vCPUs (AMD EPYC).", "HSE06 band edges of a bulk crystal in our DFT code, 2 runs (6 to 14 atoms): 10 to 11 s each on 16 vCPUs (AMD EPYC, Intel Xeon).", "r²SCAN+rVV10 relaxation of a slab in our DFT code, 3 runs (72 to 184 atoms): 73 to 1,415 s each on 16 vCPUs (Intel Xeon).", "r²SCAN+rVV10 single point of a slab in our DFT code, 3 runs (72 to 184 atoms): 32 to 305 s each on 16 vCPUs (Intel Xeon)."]}